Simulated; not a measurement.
{"formula": "Ra2EuTeO6", "space_group": "Fm-3m", "property": "plasma frequency and Fermi velocity", "method": {"name": "r²SCAN", "program": "The DFT code and BoltzTraP2 26.3.1", "known_error": "In our tests on 28 metals, its plasma frequencies missed the measured ones by 13% in the median and were mostly too high, most of all in the magnets Fe and FeSn, at 1.7 and 2.6 times the measured."}, "notes": ["BoltzTraP2 interpolated the bands from 568 irreducible k-points. The sums over the Fermi surface are at 300 K, without spin–orbit coupling. The plasma frequency is Drude's, unscreened. All electrons are taken to have one mean free path λ, which isn't calculated. Correlations that make electrons heavier are left out.", "r²SCAN puts europium's filled 4f states too high, so the real crystal may be a semiconductor, with no Fermi surface.", "These are the figures of the magnetic order that is given, and can change much with that order.", "The remaining notes are on the crystal's structure and ground state.", "Nearly all the compounds of Ra from which the hull is built are copies of like elements' compounds, so a missing competing phase is likelier than usual.", "r²SCAN can make the volume of a compound of divalent Eu 5% too small.", "r²SCAN can choose the wrong magnetic order in a metal."], "caution": "Some of these results are doubtful; see the notes after them.", "structure": {"cell": {"a": 8.69}, "sites": [["Ra", "8c", 0.25, 0.25, 0.25], ["Eu", "4a", 0, 0, 0], ["Te", "4b", 0.5, 0.5, 0.5], ["O", "24e", 0.2739, 0, 0]], "relaxed_in": "r²SCAN", "starting_structure": "a guess, made by putting other elements into another crystal's structure, with its cell estimated from like compounds, by learned potentials and a fit to DFT's volumes"}, "values": {"plasma_frequency_eV": 0.51, "rms_fermi_velocity_1e5_m_per_s": 1.49, "resistivity_times_mean_free_path_1e-16_ohm_m2": 479, "spin_polarisation_of_current_percent": 33}, "ground_state": {"method": "r²SCAN", "program": "dft", "energy_above_hull_meV_per_atom": 0, "magnetic_order": "ferromagnetic", "kind_of_order_is_decided_in_this_method": false}, "notes_on_the_results": {"notes": ["The mean plasma frequency is 0.41 eV for the majority spin and 0.29 eV for the minority spin, which add in squares. In these sums the two spins have 0.07 and 0.01 states per eV and atom, with root-mean-square velocities of 1.26 and 3.14 × 10⁵ m/s. With one relaxation time, the current's spin polarisation is 33%, in favour of the majority spin.", "In this method it has few carriers, whose number rests on a slight overlap of the bands, so these figures are only rough.", "The remaining notes are on the crystal's structure and ground state.", "The crystal's relaxation began in space group R-3 with 10 atoms in the primitive cell, and ended within 0.03 Å of the higher symmetry of space group Fm-3m.", "The magnetic order is undecided, since the lowest states are too close to rank with confidence.", "r²SCAN puts europium's filled 4f states too high, which often closes a gap, and then makes its magnetic order unreliable. In that functional the crystal's electrons nearly fill whole bands, so the real one may well be a semiconductor.", "Spin–orbit coupling takes the ground state's density of states at the Fermi level from 0.10 to 0.00 per eV per atom."]}, "run_times": {"this_property": ["r²SCAN single point with band energies, 5 runs (10 atoms, 8×8×8 k-mesh, spin-polarised): from 24 s (bands at 74 k-points) to 83 s (bands at 226 k-points) on 16 vCPUs, summing to 3.7 min.", "BoltzTraP2, band interpolation and Boltzmann transport, 3 runs (10 atoms, 9 bands): from 6 s (74 irreducible k-points) to 6 s (568 irreducible k-points) on 4 vCPUs (AMD EPYC), summing to 18 s.", "Together these used 61 vCPU-minutes."]}}